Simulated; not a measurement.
{"material": "Pnma NdScO₃(100) on R-3m SrCN₂(01-12)", "family": "junctions of semiconductors and insulators", "design": {"substrate": "SrCN2", "film": "NdScO3", "fit": 1}, "method": "One abrupt interface between two stoichiometric slabs in vacuum, at 0 K, with the film strained to the substrate. Indices are on the axes of each space group's standard setting. Each crystal was relaxed beforehand in r²SCAN+rVV10 in VASP. The learned potential PET-MAD ranked its faces and endings, and with D3 chose the arrangement, and but for magnetic metals and some other magnets set the film's thinning and inner displacements and each slab's far face, which DFT holds as they are. r²SCAN+rVV10 in our DFT code (PAW, 480 eV, dipole correction) relaxed up to 6 Å on each side of the interface, and the same atoms of each slab alone, for up to three pairs of endings. The values are those of the pair with the highest work of separation less the cost of its two cuts, which is the potential's less what the bare slabs gain in DFT. Band edges are those of the unstrained bulk crystals in HSE06, plus any spin–orbit shift from r²SCAN in VASP, lined up by the atoms' potentials in each slab's middle, and followed to the interface along any field there.", "check_against_measurements": {"summary": "The valence offsets were compared with published measurements on 103 pairs, whatever face was measured, and the conduction offsets on 40, many of them derived from measured gaps. They were 0.91 and 0.93 eV off (root mean square). Half of the valence offsets were within 0.38 eV, but 19 missed by over 1 eV, and the worst by 3.9 eV. Sorted afterwards, those with a face that is said to be made neutral by a partly filled plane, or with a warning of a field, did no better than predicting no change, and those with a gap of over 6 eV were about 1.2 eV off. The work and the dipole are unchecked. About a fifth of the library was added after this comparison: most of its magnets, ordered alloys and semimetals, every crystal of over 24 atoms, and those with Pr, Nd or a noble gas.", "properties": {"valence offset": {"bar": "missed, with a mean error in a change of 0.92 eV, against a bar of 0.35 and 1.76 for predicting no change", "least_change_taken_as_resolved": "0.95 eV"}, "conduction offset": {"bar": "missed, with a mean error in a change of 0.70 eV, against a bar of 0.35 and 1.42 for predicting no change", "least_change_taken_as_resolved": "0.95 eV"}}}, "known_limit": "Our DFT code often warns that a k-mesh, which is shifted off Γ, lacks the crystal's symmetry. For 107 bulk crystals with that warning, the HSE06 gaps were within 0.1 eV of VASP's. Its effect on the slabs is untested.", "warnings": ["The 4f electrons of Nd are held in the core, as for a trivalent atom, by pslibrary's PAW files with an added f projector that was set by agreement with VASP.", "In real NdScO₃, 4f levels can lie inside this gap, which may then be narrower by half an eV or more, and neither code has them.", "Nothing tests how far the two crystals would react in time, or whether this interface could be grown. Other faces, endings or oxygen contents can give very different values."], "substrate": {"formula": "SrCN2", "space_group": "R-3m", "lattice_lengths_A": [3.952, 3.952, 15.122], "face": "(01-12)", "cells_in_the_ending": 1, "outer_planes_before_relaxing": "N, SrC at 0.5 Å, N at 1.0 Å", "on_the_relaxed_bare_face": "each element's outermost atom lies at a depth of 0.0 Å for N, 0.4 Å for C and 0.4 Å for Sr", "hse06_gap_eV": 4.41, "r2scan_rvv10_gap_without_spin_orbit_coupling_eV": 3.46, "spin_orbit_coupling_included": true, "bare_ionisation_energy_eV": 5.08, "bare_electron_affinity_eV": 0.67}, "film": {"formula": "NdScO3", "space_group": "Pnma", "lattice_lengths_A": [5.796, 8.004, 5.571], "face": "(100)", "cells_in_the_ending": 1, "outer_planes_before_relaxing": "O₂, NdO at 0.9 Å, Sc₂O at 1.2 Å, Nd at 1.5 Å", "on_the_relaxed_bare_face": "each element's outermost atom lies at a depth of 0.0 Å for O, 0.7 Å for Nd and 0.9 Å for Sc", "note": "The lattice lengths are the unstrained crystal's, and the bare levels the strained film's.", "hse06_gap_eV": 6.12, "r2scan_rvv10_gap_without_spin_orbit_coupling_eV": 4.91, "spin_orbit_coupling_included": true, "bare_ionisation_energy_eV": 7.09, "bare_electron_affinity_eV": 0.97}, "fit": "1 cell of NdScO₃(100) on 2 of SrCN₂(01-12), with [001] along [01-1-1], in 43.7 Å² and 118 atoms; the film is strained by −0.7% and −1.2% in the plane and +0.6% along its normal", "values": {"valence_offset_eV": -1.42, "conduction_offset_eV": 0.29, "work_of_separation_J_per_m2": 1.22, "shortest_distance_across_A": 2.42, "interface_dipole_eV": 0.58, "alignment": "straddling (type I), with the lower conduction edge in SrCN₂ and the higher valence edge in SrCN₂"}, "standard_errors": {}, "definitions": {"valence_offset_eV": "The film's valence edge less the substrate's.", "conduction_offset_eV": "The film's conduction edge less the substrate's.", "work_of_separation_J_per_m2": "The energy to part the interface into two relaxed slabs, with the film still strained.", "shortest_distance_across_A": "The shortest distance between an atom of the substrate and one of the film.", "interface_dipole_eV": "How far joining raises the film's levels against the substrate's, from where a common vacuum level puts them."}, "search": ["the learned potential PET-MAD, with D3's dispersion, relaxed 32 placings, and has a work of separation of 1.26 J/m² for this one", "SrCN₂ ends, before relaxing and in one cell of its face, in N, SrC at 0.5 Å, N at 1.0 Å", "NdScO₃ ends, before relaxing and in one cell of its face, in O₂, NdO at 0.9 Å, Sc₂O at 1.2 Å, Nd at 1.5 Å", "the potential has no spin, and was given La in place of Nd"], "other_endings": [], "bonding": "shortest distance across 2.42 Å (O–Sr, the film's atom first); contacts within 1.17 times their covalent radii and 0.7 Å of both atoms' shortest: O–Sr 4.6 per nm² at 2.42 Å, Nd–N 2.3 per nm² at 2.48 Å", "structure": {"cell_A": [[0.0, 5.533, 0.0], [-7.904, 0.0, 0.0], [0.0, 0.0, 51.2]], "symbols": "N Sr C N N Sr C N N Sr C N N Sr C N N Sr C N N Sr C N N Sr C N N Sr C N N Sr C N N Sr C N N Sr C N N Sr C N O O Nd O Sc Sc O Nd O O O O Nd O Sc Sc O Nd O O O O Nd O Sc Sc O Nd O O O O Nd O Sc Sc O Nd O O O O Nd O Sc Sc O Nd O O O O Nd O Sc Sc O Nd O O O O Nd O Sc Sc O Nd O O", "substrate_atoms": 48, "positions_from_the_learned_potential_A": [[-7.9, 2.3, 6.73], [-1.97, 3.84, 7.13], [-3.95, 1.14, 7.09], [-3.95, 5.49, 7.47], [-1.98, 3.76, 9.69], [-3.95, 5.4, 10.13], [-1.98, 2.62, 10.17], [-1.98, 1.5, 10.65], [-0.0, 5.19, 12.76], [-1.98, 1.3, 13.27], [-3.95, 4.07, 13.27], [-3.95, 2.94, 13.78], [-1.98, 1.07, 15.88], [-3.95, 2.71, 16.39], [-1.98, 5.48, 16.39], [-1.98, 4.35, 16.9], [-0.01, 2.52, 19.02], [-1.98, 4.16, 19.51], [-3.95, 1.39, 19.5], [-3.95, 0.27, 19.99], [-1.98, 3.99, 22.22], [-4.01, 0.16, 22.59], [-1.98, 2.9, 22.79], [-1.98, 1.8, 23.34], [-3.95, 2.3, 6.73], [-5.93, 3.84, 7.13], [-7.9, 1.14, 7.09], [-7.9, 5.49, 7.47], [-5.93, 3.76, 9.69], [-7.9, 5.4, 10.13], [-5.93, 2.62, 10.17], [-5.93, 1.5, 10.65], [-3.95, 5.19, 12.76], [-5.93, 1.3, 13.27], [0.0, 4.07, 13.27], [-7.9, 2.94, 13.78], [-5.93, 1.07, 15.88], [0.0, 2.71, 16.39], [-5.93, 5.48, 16.39], [-5.93, 4.35, 16.9], [-3.95, 2.52, 19.02], [-5.93, 4.15, 19.51], [-0.01, 1.39, 19.5], [-0.0, 0.27, 19.99], [-5.93, 3.97, 22.16], [-7.85, 0.16, 22.59], [-5.93, 2.87, 22.72], [-5.93, 1.75, 23.23], [-0.13, 1.77, 44.47], [-3.85, 1.77, 44.46], [-5.94, 0.99, 43.82], [-1.99, 4.19, 43.88], [-3.87, 3.54, 43.51], [-0.1, 3.54, 43.51], [-5.94, 3.35, 43.51], [-1.99, 0.91, 43.36], [-7.53, 5.31, 42.37], [-4.35, 5.31, 42.37], [-0.39, 2.62, 41.77], [-3.58, 2.61, 41.77], [-5.94, 3.8, 40.97], [-1.99, 0.38, 40.84], [-3.95, 0.9, 40.63], [-0.02, 0.9, 40.63], [-5.94, 1.46, 40.47], [-1.99, 3.63, 40.28], [-7.52, 4.79, 39.45], [-4.36, 4.75, 39.46], [-0.4, 1.98, 38.82], [-3.56, 2.03, 38.83], [-5.93, 0.86, 38.01], [-1.95, 4.23, 37.92], [-3.95, 3.69, 37.68], [-7.9, 3.69, 37.68], [-5.95, 3.15, 37.45], [-1.97, 0.99, 37.35], [-7.49, 5.4, 36.54], [-4.34, 5.35, 36.53], [-0.39, 2.59, 35.92], [-3.54, 2.63, 35.91], [-5.92, 3.76, 35.1], [-2.0, 0.38, 35.0], [-3.95, 0.92, 34.76], [-7.9, 0.92, 34.77], [-5.9, 1.46, 34.53], [-1.98, 3.62, 34.44], [-7.52, 4.79, 33.62], [-4.36, 4.75, 33.63], [-0.4, 1.98, 32.99], [-3.56, 2.03, 33.0], [-5.93, 0.86, 32.18], [-1.95, 4.23, 32.09], [-3.95, 3.69, 31.85], [-7.9, 3.69, 31.85], [-5.95, 3.15, 31.62], [-1.97, 0.99, 31.52], [-7.49, 5.4, 30.7], [-4.34, 5.35, 30.7], [-0.4, 2.6, 30.1], [-3.56, 2.59, 30.11], [-5.93, 3.74, 29.24], [-1.97, 0.41, 29.09], [-3.97, 0.94, 28.9], [-7.88, 0.95, 28.9], [-5.92, 1.45, 28.67], [-1.98, 3.62, 28.62], [-7.58, 4.74, 27.83], [-4.27, 4.73, 27.83], [-0.36, 2.02, 27.13], [-3.59, 2.02, 27.14], [-5.93, 0.98, 26.03], [-1.97, 4.05, 26.15], [-4.02, 3.8, 26.1], [-7.83, 3.81, 26.11], [-5.93, 3.25, 25.84], [-1.97, 0.89, 25.74], [-7.77, 5.5, 25.01], [-4.08, 5.49, 25.01]], "relaxed_positions_A": [[-7.9, 2.3, 6.73], [-1.97, 3.84, 7.13], [-3.95, 1.14, 7.09], [-3.95, 5.49, 7.47], [-1.98, 3.76, 9.69], [-3.95, 5.4, 10.13], [-1.98, 2.62, 10.17], [-1.98, 1.5, 10.65], [0.0, 5.19, 12.76], [-1.98, 1.3, 13.27], [-3.95, 4.07, 13.27], [-3.95, 2.94, 13.78], [-1.98, 1.07, 15.88], [-3.95, 2.71, 16.39], [-1.98, 5.48, 16.39], [-1.98, 4.35, 16.9], [0.01, 2.52, 19.0], [-1.98, 4.13, 19.53], [-3.94, 1.39, 19.48], [-3.92, 0.26, 19.97], [-1.98, 3.96, 22.22], [-4.01, 0.16, 22.59], [-1.98, 2.89, 22.83], [-1.98, 1.81, 23.43], [-3.95, 2.3, 6.73], [-5.93, 3.84, 7.13], [-7.9, 1.14, 7.09], [-7.9, 5.49, 7.47], [-5.93, 3.76, 9.69], [-7.9, 5.4, 10.13], [-5.93, 2.62, 10.17], [-5.93, 1.5, 10.65], [-3.95, 5.19, 12.76], [-5.93, 1.3, 13.27], [0.0, 4.07, 13.27], [-7.9, 2.94, 13.78], [-5.93, 1.07, 15.88], [0.0, 2.71, 16.39], [-5.93, 5.48, 16.39], [-5.93, 4.35, 16.9], [-3.96, 2.52, 19.0], [-5.93, 4.17, 19.5], [-0.01, 1.39, 19.48], [-0.04, 0.26, 19.97], [-5.93, 4.04, 22.09], [-7.84, 0.16, 22.59], [-5.93, 2.9, 22.55], [-5.93, 1.76, 22.99], [-0.13, 1.74, 44.38], [-3.85, 1.73, 44.38], [-5.94, 0.95, 43.73], [-1.99, 4.16, 43.79], [-3.87, 3.51, 43.42], [-0.1, 3.51, 43.42], [-5.94, 3.32, 43.42], [-1.99, 0.87, 43.27], [-7.53, 5.28, 42.29], [-4.35, 5.27, 42.28], [-0.39, 2.58, 41.68], [-3.58, 2.58, 41.68], [-5.94, 3.76, 40.88], [-1.99, 0.35, 40.75], [-3.95, 0.86, 40.54], [-0.02, 0.87, 40.55], [-5.94, 1.42, 40.38], [-1.99, 3.59, 40.2], [-7.52, 4.76, 39.36], [-4.36, 4.72, 39.37], [-0.4, 1.95, 38.73], [-3.56, 1.99, 38.74], [-5.93, 0.83, 37.92], [-1.95, 4.2, 37.83], [-3.95, 3.66, 37.6], [-7.9, 3.66, 37.6], [-5.95, 3.11, 37.36], [-1.97, 0.96, 37.26], [-7.49, 5.36, 36.45], [-4.34, 5.32, 36.44], [-0.39, 2.55, 35.83], [-3.54, 2.6, 35.82], [-5.92, 3.72, 35.01], [-2.0, 0.35, 34.91], [-3.95, 0.89, 34.68], [-7.9, 0.89, 34.68], [-5.9, 1.43, 34.44], [-1.98, 3.59, 34.35], [-7.52, 4.76, 33.53], [-4.36, 4.72, 33.54], [-0.4, 1.95, 32.9], [-3.56, 1.99, 32.91], [-5.93, 0.83, 32.09], [-1.95, 4.2, 32.0], [-3.95, 3.66, 31.76], [-7.9, 3.66, 31.76], [-5.95, 3.11, 31.53], [-1.97, 0.96, 31.43], [-7.49, 5.36, 30.62], [-4.34, 5.32, 30.61], [-0.43, 2.57, 30.01], [-3.52, 2.55, 30.02], [-5.93, 3.72, 29.21], [-1.97, 0.31, 29.04], [-3.96, 0.9, 28.84], [-7.89, 0.91, 28.84], [-5.92, 1.47, 28.59], [-1.98, 3.55, 28.51], [-7.5, 4.72, 27.75], [-4.35, 4.71, 27.75], [-0.42, 2.0, 27.09], [-3.53, 2.0, 27.1], [-5.93, 0.9, 26.15], [-1.97, 4.07, 26.13], [-4.03, 3.75, 26.03], [-7.82, 3.76, 26.04], [-5.93, 3.12, 25.77], [-1.97, 0.83, 25.71], [-7.74, 5.48, 25.0], [-4.12, 5.48, 25.0]], "largest_force_eV_per_A": 0.044}, "notes_on_the_results": {"warnings": ["In the slab of NdScO₃, the elements' potentials have shifted from the bulk's by amounts that differ by 0.36 eV, and their mean places its edges."]}, "run_times": ["structure search with the learned potential PET-MAD and D3 (118 atoms): 348 s on 16 vCPUs (AMD EPYC).", "r²SCAN+rVV10 potentials and edges of a bulk crystal in our DFT code, 2 runs (4 to 20 atoms): 8 s each on 16 vCPUs (AMD EPYC).", "HSE06 band edges of a bulk crystal in our DFT code (4 atoms): 6 s on 16 vCPUs (AMD EPYC).", "HSE06 band edges of a bulk crystal in our DFT code (20 atoms): 75 s on 60 vCPUs (AMD EPYC).", "r²SCAN+rVV10 relaxation of a slab in our DFT code, 3 runs (48 to 118 atoms): 91 to 323 s each on 16 vCPUs (Intel Xeon).", "r²SCAN+rVV10 single point of a slab in our DFT code, 3 runs (48 to 118 atoms): 42 to 152 s each on 16 vCPUs (Intel Xeon)."]}